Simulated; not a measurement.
{"series": "Reactions of Ru(dmpd)2 in the gas: abstraction at C–H", "what_changes": "the other molecule", "about": "These values are gathered from the members' own records, and the series may have further members that aren't given here. A pair of members is compared in the methods that have both. The methods disagree on it if two put it in opposite orders, each by more than any stated margin, and it's otherwise too close to tell if one is within that margin. Signs are counted likewise. A percentage is null where the mean size is within the margin. Agreement between methods doesn't show that they're right.", "quantities": [{"quantity": "the reaction's enthalpy at 298 K, in kJ/mol", "methods_and_checks": ["Single points in def2-TZVPD in PySCF, on ωB97X-D3(BJ) structures (or in a few cases ωB97X-V's) that the learned potential OrbMol-v2 proposed, with harmonic thermal terms. Each is one reaction of free molecules in the gas, which was listed by rule, and the pair may react faster in another way. Against measurements on small molecules, ωB97M-V missed three of our five marks. Its reaction enthalpies are off by 7 kJ/mol on average (8%) in 27 cases with no transition metal, which passed, and by 20 (24%) in 14 with one, which missed. Its 16 rates of abstraction are off threefold on average, which passed. Its 12 other rates are off twentyfold, and their changes between like cases by 106%, which missed. The worst are its only two of transition metals: Ti(NMe2)4 with NH3 is ten million times too slow, for no known reason, and Fe(CO)4 with H2, which changes spin, 20,000 times too fast. Its 20 activation energies are off by 7 kJ/mol (42%), which missed. In that order CCSD(T), which lacks that Ti case, is off by 6%, 16%, elevenfold, eightfold and 21%. Four more cases have no calculated rate. Nearly all the rates are of silanes and germanes, and none is of Mo, W, Ru, Rh or Ir, nor of an exchange between centres, a silylation, an addition to an oxo or a transfer of O."], "members": [{"member": "Ru(dmpd)2 + CH3 → Ru(CH3C(CH2)CHC(CH2)CH2)(dmpd) + CH4 (dmpd is 2,4-dimethylpentadienyl, C7H11)", "ωB97M-V": -47.1, "PW6B95-D3(BJ)": -56.1, "PBE0-D3(BJ)": -51.0, "r²SCAN-D4": -53.7}, {"member": "Ru(dmpd)2 + H → Ru(CH3C(CH2)CHC(CH2)CH2)(dmpd) + H2 (dmpd is 2,4-dimethylpentadienyl, C7H11)", "ωB97M-V": -39.5, "PW6B95-D3(BJ)": -47.9, "PBE0-D3(BJ)": -39.9, "r²SCAN-D4": -62.6}, {"member": "Ru(dmpd)2 + OH → Ru(CH3C(CH2)CHC(CH2)CH2)(dmpd) + H2O (dmpd is 2,4-dimethylpentadienyl, C7H11)", "note": "Its own record has doubts.", "ωB97M-V": -98.0, "PW6B95-D3(BJ)": -103.3, "PBE0-D3(BJ)": -102.8, "r²SCAN-D4": -112.2}], "agreement": {"margin": 4.0, "all methods": {"on_each_member's_sign": {"agree": 3, "disagree": 0}, "on_each_pair's_order": {"agree": 2, "disagree": 1}}, "PW6B95-D3(BJ) against ωB97M-V": {"on_each_member's_sign": {"agree": 3, "disagree": 0}, "on_each_pair's_order": {"agree": 3, "disagree": 0}, "mean_difference": -7.57, "mean_absolute_difference_as_percent_of_the_mean_size": 12.3, "mean_absolute_difference_in_changes_between_members_as_percent_of_their_mean_size": 6.3}, "PBE0-D3(BJ) against ωB97M-V": {"on_each_member's_sign": {"agree": 3, "disagree": 0}, "on_each_pair's_order": {"agree": 3, "disagree": 0}, "mean_difference": -3.03, "mean_absolute_difference_as_percent_of_the_mean_size": 4.9, "mean_absolute_difference_in_changes_between_members_as_percent_of_their_mean_size": 7.5}, "r²SCAN-D4 against ωB97M-V": {"on_each_member's_sign": {"agree": 3, "disagree": 0}, "on_each_pair's_order": {"agree": 2, "disagree": 1}, "mean_difference": -14.6, "mean_absolute_difference_as_percent_of_the_mean_size": 23.8, "mean_absolute_difference_in_changes_between_members_as_percent_of_their_mean_size": 28.2}}}, {"quantity": "the enthalpy of the fastest path's highest saddle over the free reactants at 298 K, in kJ/mol", "methods_and_checks": ["Single points in def2-TZVPD in PySCF, on ωB97X-D3(BJ) structures (or in a few cases ωB97X-V's) that the learned potential OrbMol-v2 proposed, with harmonic thermal terms. Each is one reaction of free molecules in the gas, which was listed by rule, and the pair may react faster in another way. Against measurements on small molecules, ωB97M-V missed three of our five marks. Its reaction enthalpies are off by 7 kJ/mol on average (8%) in 27 cases with no transition metal, which passed, and by 20 (24%) in 14 with one, which missed. Its 16 rates of abstraction are off threefold on average, which passed. Its 12 other rates are off twentyfold, and their changes between like cases by 106%, which missed. The worst are its only two of transition metals: Ti(NMe2)4 with NH3 is ten million times too slow, for no known reason, and Fe(CO)4 with H2, which changes spin, 20,000 times too fast. Its 20 activation energies are off by 7 kJ/mol (42%), which missed. In that order CCSD(T), which lacks that Ti case, is off by 6%, 16%, elevenfold, eightfold and 21%. Four more cases have no calculated rate. Nearly all the rates are of silanes and germanes, and none is of Mo, W, Ru, Rh or Ir, nor of an exchange between centres, a silylation, an addition to an oxo or a transfer of O."], "members": [{"member": "Ru(dmpd)2 + CH3 → Ru(CH3C(CH2)CHC(CH2)CH2)(dmpd) + CH4 (dmpd is 2,4-dimethylpentadienyl, C7H11)", "ωB97M-V": 42.8, "PW6B95-D3(BJ)": 30.9, "PBE0-D3(BJ)": 25.7, "r²SCAN-D4": 23.4}, {"member": "Ru(dmpd)2 + H → Ru(CH3C(CH2)CHC(CH2)CH2)(dmpd) + H2 (dmpd is 2,4-dimethylpentadienyl, C7H11)", "ωB97M-V": 33.9, "PW6B95-D3(BJ)": 23.0, "PBE0-D3(BJ)": 18.4, "r²SCAN-D4": 0.7}, {"member": "Ru(dmpd)2 + OH → Ru(CH3C(CH2)CHC(CH2)CH2)(dmpd) + H2O (dmpd is 2,4-dimethylpentadienyl, C7H11)", "note": "Its own record has doubts.", "ωB97M-V": -23.6, "PW6B95-D3(BJ)": -14.8, "PBE0-D3(BJ)": -28.8, "r²SCAN-D4": -52.2}], "agreement": {"margin": 4.0, "all methods": {"on_each_member's_sign": {"agree": 2, "disagree": 0, "too_close_to_tell": 1}, "on_each_pair's_order": {"agree": 3, "disagree": 0}}, "PW6B95-D3(BJ) against ωB97M-V": {"on_each_member's_sign": {"agree": 3, "disagree": 0}, "on_each_pair's_order": {"agree": 3, "disagree": 0}, "mean_difference": -4.67, "mean_absolute_difference_as_percent_of_the_mean_size": 31.5, "mean_absolute_difference_in_changes_between_members_as_percent_of_their_mean_size": 31.2}, "PBE0-D3(BJ) against ωB97M-V": {"on_each_member's_sign": {"agree": 3, "disagree": 0}, "on_each_pair's_order": {"agree": 3, "disagree": 0}, "mean_difference": -12.6, "mean_absolute_difference_as_percent_of_the_mean_size": 37.7, "mean_absolute_difference_in_changes_between_members_as_percent_of_their_mean_size": 17.9}, "r²SCAN-D4 against ωB97M-V": {"on_each_member's_sign": {"agree": 2, "disagree": 0, "too_close_to_tell": 1}, "on_each_pair's_order": {"agree": 3, "disagree": 0}, "mean_difference": -27.1, "mean_absolute_difference_as_percent_of_the_mean_size": 81.0, "mean_absolute_difference_in_changes_between_members_as_percent_of_their_mean_size": 20.8}}}]}